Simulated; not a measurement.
{"material": "P4/mmm NbRu(110) on Cmcm InPO₄(010)", "family": "metals on semiconductors and insulators", "design": {"substrate": "InPO4", "film": "NbRu", "fit": 1}, "method": "One abrupt interface between two stoichiometric slabs in vacuum, at 0 K, with the film strained to the substrate. Indices are on the axes of each space group's standard setting. Each crystal was relaxed beforehand in r²SCAN+rVV10 in VASP. The learned potential PET-MAD ranked its faces and endings, and with D3 chose the arrangement, and but for magnetic metals and some other magnets set the film's thinning and inner displacements and each slab's far face, which DFT holds as they are. r²SCAN+rVV10 in our DFT code (PAW, 480 eV, dipole correction) relaxed up to 6 Å on each side of the interface, and the same atoms of each slab alone, for up to three pairs of endings. The values are those of the pair with the highest work of separation less the cost of its two cuts, which is the potential's less what the bare slabs gain in DFT. Band edges are those of the unstrained bulk crystals in HSE06, plus any spin–orbit shift from r²SCAN in VASP, lined up by the atoms' potentials in each slab's middle, and followed to the interface along any field there.", "check_against_measurements": {"summary": "The barriers were compared with published measurements on 249 pairs, whatever face was measured and with a pair's two barriers related by its measured gap, and were 0.45 eV off for electrons and 0.53 for holes (root mean square), with the largest misses on wide gaps. Their differences between two substrates under one metal beat predicting none, though for electrons only narrowly without the gaps of over 5 eV, but those between two metals on one substrate didn't: they were 0.44 eV off against 0.38, though 70% of those measured at 0.2 eV or more had the right sign. The works were compared with those of 62 pairs, mostly from liquid drops on ceramics or glass and then raised by 28% (the median by which the solid metals' calculated surface energies exceed their liquids' measured surface tensions), and were 0.76 J/m² too high on average, most of all on nitrides, SiC and diamond, and their differences were worse than predicting none (1.04 against 0.54 J/m²). The dipole is unchecked. Where two metals' barriers were calculated to differ by 0.65 eV or more, the measured difference was typically a third of that, so a ranking of metals is the calculation's, and may not hold in real contacts. The 25 electron barriers that were calculated at 0.6 eV or less, with 1.5 eV or more for holes, were 0.5 eV too low on average. About a fifth of the library was added after this comparison: most of its magnets, ordered alloys and semimetals, every crystal of over 24 atoms, and those with Pr, Nd or a noble gas. Eleven electron barriers with those metals, seven of them Cr's, were then 0.77 eV off, or 0.43 without Cr on BN, which was 2.2 eV too low. Three more were stopped unfinished.", "properties": {"electron barrier": {"bar": "missed, with an error in a change of substrate of 0.63 eV, against a bar of 0.40 and 1.31 for predicting no change", "least_change_taken_as_resolved": "0.65 eV"}, "hole barrier": {"bar": "missed, with an error in a change of substrate of 0.80 eV, against a bar of 0.40 and 1.71 for predicting no change", "least_change_taken_as_resolved": "0.8 eV"}}, "failed": {"a barrier's change between two metals on one substrate": "an error of 0.44 eV, against a bar of 0.40 and 0.38 for predicting no change", "work of separation": "an error in a change of 1.04 J/m², against a bar of 0.45 and 0.54 for predicting no change"}}, "known_limit": "Against measurements of liquid metals on crystals with a gap, this method's works of separation did worse than predicting no change. They are those of ideal, clean faces, and can be many times the measured ones, above all on diamond, SiC and nitrides.", "warnings": ["Nothing tests how far the two crystals would react in time, or whether this interface could be grown. Other faces, endings or oxygen contents can give very different values."], "substrate": {"formula": "InPO4", "space_group": "Cmcm", "lattice_lengths_A": [5.329, 7.944, 6.783], "face": "(010)", "cells_in_the_ending": 1, "outer_planes_before_relaxing": "O₂, P at 0.8 Å, In₂O₂ at 1.8 Å, O₂ at 2.2 Å", "on_the_relaxed_bare_face": "each element's outermost atom lies at a depth of 0.0 Å for O, 1.0 Å for P and 2.0 Å for In", "hse06_gap_eV": 4.53, "r2scan_rvv10_gap_without_spin_orbit_coupling_eV": 3.34, "spin_orbit_coupling_included": true, "bare_ionisation_energy_eV": 9.99, "bare_electron_affinity_eV": 5.46}, "film": {"formula": "NbRu", "space_group": "P4/mmm", "lattice_lengths_A": [3.039, 3.039, 3.399], "face": "(110)", "cells_in_the_ending": 1, "outer_planes_before_relaxing": "NbRu, NbRu at 2.1 Å", "on_the_relaxed_bare_face": "each element's outermost atom lies at a depth of 0.0 Å for Nb and 0.2 Å for Ru", "note": "The lattice lengths are the unstrained crystal's, and the bare levels the strained film's.", "bare_work_function_eV": 4.55}, "fit": "5 cells of NbRu(110) on 2 of InPO₄(010), with [1-11] along [100], in 72.3 Å² and 180 atoms; the film is strained by +2.3% and −3.2% in the plane and +1.0% along its normal", "values": {"electron_barrier_eV": 2.0, "hole_barrier_eV": 2.52, "work_of_separation_J_per_m2": 2.26, "shortest_distance_across_A": 2.06, "interface_dipole_eV": -2.91}, "standard_errors": {}, "definitions": {"electron_barrier_eV": "The substrate's conduction edge less the Fermi level.", "hole_barrier_eV": "The Fermi level less the substrate's valence edge.", "work_of_separation_J_per_m2": "The energy to part the interface into two relaxed slabs, with the film still strained.", "shortest_distance_across_A": "The shortest distance between an atom of the substrate and one of the film.", "interface_dipole_eV": "How far joining raises the film's levels against the substrate's, from where a common vacuum level puts them."}, "search": ["the learned potential PET-MAD, with D3's dispersion, relaxed 32 placings, and has a work of separation of 2.34 J/m² for this one", "InPO₄ ends, before relaxing and in one cell of its face, in O₂, P at 0.8 Å, In₂O₂ at 1.8 Å, O₂ at 2.2 Å", "NbRu ends, before relaxing and in one cell of its face, in NbRu, NbRu at 2.1 Å"], "other_endings": [], "bonding": "shortest distance across 2.06 Å (Nb–O, the film's atom first); contacts within 1.17 times their covalent radii and 0.7 Å of both atoms' shortest: Nb–O 6.9 per nm² at 2.06–2.35 Å, Ru–O 4.1 per nm² at 2.11–2.31 Å, Ru–In 2.8 per nm² at 3.07–3.20 Å", "structure": {"cell_A": [[5.329, 0.0, 0.0], [0.0, 13.567, 0.0], [0.0, 0.0, 44.8]], "symbols": "O O P O O In In O O P O O O O P O O In In O O P O O O O P O O In In O O P O O O O P O O In In O O P O O O O P O O In In O O P O O O O P O O In In O O P O O O O P O O In In O O P O O O O P O O In In O O P O O O O P O O In In O O P O O O O P O O In In O O P O O Nb Ru Nb Ru Nb Ru Nb Ru Nb Ru Nb Ru Nb Ru Nb Ru Nb Ru Nb Ru Nb Ru Nb Ru Nb Ru Nb Ru Nb Ru Nb Ru Nb Ru Nb Ru Nb Ru Nb Ru Nb Ru Nb Ru Nb Ru Nb Ru Nb Ru Nb Ru Nb Ru Nb Ru Nb Ru Nb Ru", "substrate_atoms": 120, "positions_from_the_learned_potential_A": [[3.4, 3.79, 6.72], [3.39, 6.38, 6.72], [2.89, 5.09, 7.35], [1.31, 5.08, 7.6], [3.7, 5.09, 8.72], [5.06, 3.43, 8.26], [5.05, 13.53, 8.26], [3.81, 1.7, 8.46], [1.2, 1.69, 8.41], [2.5, 1.69, 9.34], [2.55, 2.97, 10.14], [2.55, 0.42, 10.14], [0.04, 3.78, 10.3], [0.04, 6.4, 10.3], [0.01, 5.09, 11.06], [4.06, 5.09, 11.96], [1.27, 5.09, 11.96], [2.66, 3.39, 12.2], [2.66, 0.0, 12.2], [1.27, 1.7, 12.43], [4.06, 1.7, 12.43], [0.0, 1.7, 13.34], [0.0, 2.99, 14.13], [0.0, 0.41, 14.13], [2.66, 3.8, 14.24], [2.66, 6.38, 14.24], [2.66, 5.09, 15.03], [1.39, 5.09, 15.94], [3.94, 5.09, 15.94], [0.0, 3.39, 16.17], [0.0, 0.0, 16.17], [3.94, 1.7, 16.41], [1.39, 1.7, 16.41], [2.66, 1.7, 17.31], [2.66, 2.99, 18.1], [2.66, 0.41, 18.1], [0.0, 3.8, 18.21], [0.0, 6.38, 18.21], [0.0, 5.09, 19.0], [4.06, 5.09, 19.91], [1.27, 5.09, 19.91], [2.66, 3.39, 20.14], [2.66, 0.0, 20.14], [1.27, 1.7, 20.38], [4.06, 1.7, 20.38], [5.33, 1.71, 21.32], [5.33, 3.02, 22.09], [5.29, 0.4, 22.09], [2.67, 3.82, 22.19], [2.62, 6.4, 22.21], [2.75, 5.1, 22.96], [1.62, 5.06, 24.07], [4.09, 5.13, 23.77], [0.05, 3.47, 24.24], [0.01, 13.5, 24.16], [3.94, 1.85, 24.01], [1.4, 1.69, 23.8], [2.62, 1.56, 24.66], [2.29, 2.57, 25.83], [2.66, 0.15, 25.25], [3.4, 10.57, 6.72], [3.39, 13.17, 6.72], [2.89, 11.87, 7.35], [1.31, 11.87, 7.6], [3.7, 11.87, 8.72], [5.06, 10.21, 8.26], [5.05, 6.75, 8.26], [3.81, 8.48, 8.46], [1.2, 8.48, 8.41], [2.5, 8.48, 9.34], [2.55, 9.76, 10.14], [2.55, 7.2, 10.14], [0.04, 10.56, 10.3], [0.04, 13.18, 10.3], [0.01, 11.87, 11.06], [4.06, 11.87, 11.96], [1.27, 11.87, 11.96], [2.66, 10.17, 12.2], [2.66, 6.78, 12.2], [1.27, 8.48, 12.43], [4.06, 8.48, 12.43], [0.0, 8.48, 13.34], [0.0, 9.77, 14.13], [0.0, 7.19, 14.13], [2.66, 10.58, 14.24], [2.66, 13.16, 14.24], [2.66, 11.87, 15.03], [1.39, 11.87, 15.94], [3.94, 11.87, 15.94], [0.0, 10.17, 16.17], [0.0, 6.78, 16.17], [3.94, 8.48, 16.41], [1.39, 8.48, 16.41], [2.66, 8.48, 17.31], [2.66, 9.77, 18.1], [2.66, 7.19, 18.1], [0.0, 10.58, 18.21], [0.0, 13.16, 18.21], [0.0, 11.87, 19.0], [4.06, 11.87, 19.91], [1.27, 11.87, 19.91], [2.66, 10.17, 20.14], [2.66, 6.78, 20.14], [1.27, 8.48, 20.38], [4.06, 8.48, 20.38], [0.0, 8.48, 21.3], [0.02, 9.8, 22.06], [0.01, 7.17, 22.08], [2.69, 10.54, 22.18], [2.66, 13.14, 22.19], [2.68, 11.84, 22.94], [1.4, 11.82, 23.86], [3.95, 11.83, 23.86], [0.03, 10.22, 24.17], [0.15, 6.74, 24.18], [4.04, 8.51, 23.9], [1.47, 8.49, 23.92], [2.76, 8.52, 24.69], [2.72, 9.82, 25.54], [2.87, 7.23, 25.56], [0.79, 5.93, 38.08], [3.46, 5.92, 37.9], [4.51, 7.28, 35.9], [1.85, 7.28, 35.83], [0.78, 5.92, 33.68], [0.25, 8.63, 33.67], [4.26, 7.43, 31.47], [1.62, 7.08, 31.47], [0.72, 5.9, 29.23], [0.06, 8.46, 29.27], [4.25, 7.28, 27.13], [1.37, 6.98, 27.11], [2.92, 8.65, 38.08], [0.26, 8.63, 37.9], [1.32, 10.0, 35.9], [3.98, 9.99, 35.83], [2.91, 8.64, 33.68], [2.38, 11.34, 33.67], [1.49, 9.85, 31.43], [4.09, 10.16, 31.47], [2.71, 8.7, 29.23], [2.51, 11.51, 29.2], [1.45, 9.99, 27.16], [4.31, 10.1, 27.12], [1.86, 0.51, 38.08], [4.53, 0.49, 37.9], [0.25, 1.86, 35.9], [2.92, 1.85, 35.83], [1.85, 0.5, 33.68], [1.31, 3.2, 33.67], [0.49, 1.74, 31.5], [3.12, 2.02, 31.5], [1.72, 0.63, 29.25], [1.67, 3.49, 29.23], [0.48, 1.69, 27.04], [3.38, 1.95, 27.52], [5.05, 11.36, 38.08], [2.39, 11.34, 37.9], [3.45, 12.71, 35.9], [0.78, 12.7, 35.83], [5.04, 11.35, 33.68], [4.51, 0.49, 33.67], [3.29, 12.82, 31.47], [0.68, 12.51, 31.51], [5.13, 11.27, 29.27], [4.43, 0.28, 29.39], [3.42, 12.95, 27.0], [0.62, 12.63, 27.19], [3.99, 3.22, 38.08], [1.33, 3.2, 37.9], [2.38, 4.57, 35.9], [5.05, 4.56, 35.83], [3.98, 3.21, 33.68], [3.44, 5.92, 33.67], [2.45, 4.56, 31.48], [5.1, 4.62, 31.52], [4.4, 3.16, 29.36], [3.42, 5.92, 29.27], [2.44, 4.48, 26.88], [4.92, 4.49, 27.14]], "relaxed_positions_A": [[3.4, 3.79, 6.72], [3.39, 6.38, 6.72], [2.89, 5.09, 7.35], [1.31, 5.08, 7.6], [3.7, 5.09, 8.72], [5.06, 3.43, 8.26], [5.05, 13.53, 8.26], [3.81, 1.7, 8.46], [1.2, 1.69, 8.41], [2.5, 1.69, 9.34], [2.55, 2.97, 10.14], [2.55, 0.42, 10.14], [0.04, 3.78, 10.3], [0.04, 6.4, 10.3], [0.01, 5.09, 11.06], [4.06, 5.09, 11.96], [1.27, 5.09, 11.96], [2.66, 3.39, 12.2], [2.66, 0.0, 12.2], [1.27, 1.7, 12.43], [4.06, 1.7, 12.43], [0.0, 1.7, 13.34], [0.0, 2.99, 14.13], [0.0, 0.41, 14.13], [2.66, 3.8, 14.24], [2.66, 6.38, 14.24], [2.66, 5.09, 15.03], [1.39, 5.09, 15.94], [3.94, 5.09, 15.94], [0.0, 3.39, 16.17], [0.0, 0.0, 16.17], [3.94, 1.7, 16.41], [1.39, 1.7, 16.41], [2.66, 1.7, 17.31], [2.66, 2.99, 18.1], [2.66, 0.41, 18.1], [0.0, 3.8, 18.21], [0.0, 6.38, 18.21], [0.0, 5.09, 19.0], [4.06, 5.09, 19.91], [1.27, 5.09, 19.91], [2.66, 3.39, 20.14], [2.66, 0.0, 20.14], [1.27, 1.7, 20.38], [4.06, 1.7, 20.38], [5.33, 1.7, 21.32], [5.32, 2.99, 22.12], [5.3, 0.37, 22.06], [2.66, 3.79, 22.19], [2.6, 6.37, 22.2], [2.73, 5.08, 22.95], [1.6, 5.04, 24.06], [4.06, 5.12, 23.77], [-0.0, 3.44, 24.3], [-0.03, 13.47, 24.14], [3.91, 1.75, 24.03], [1.36, 1.64, 23.86], [2.6, 1.51, 24.7], [2.33, 2.58, 25.83], [2.61, 0.12, 25.37], [3.4, 10.57, 6.72], [3.39, 13.17, 6.72], [2.89, 11.87, 7.35], [1.31, 11.87, 7.6], [3.7, 11.87, 8.72], [5.06, 10.21, 8.26], [5.05, 6.75, 8.26], [3.81, 8.48, 8.46], [1.2, 8.48, 8.41], [2.5, 8.48, 9.34], [2.55, 9.76, 10.14], [2.55, 7.2, 10.14], [0.04, 10.56, 10.3], [0.04, 13.18, 10.3], [0.01, 11.87, 11.06], [4.06, 11.87, 11.96], [1.27, 11.87, 11.96], [2.66, 10.17, 12.2], [2.66, 6.78, 12.2], [1.27, 8.48, 12.43], [4.06, 8.48, 12.43], [0.0, 8.48, 13.34], [0.0, 9.77, 14.13], [0.0, 7.19, 14.13], [2.66, 10.58, 14.24], [2.66, 13.16, 14.24], [2.66, 11.87, 15.03], [1.39, 11.87, 15.94], [3.94, 11.87, 15.94], [0.0, 10.17, 16.17], [0.0, 6.78, 16.17], [3.94, 8.48, 16.41], [1.39, 8.48, 16.41], [2.66, 8.48, 17.31], [2.66, 9.77, 18.1], [2.66, 7.19, 18.1], [0.0, 10.58, 18.21], [0.0, 13.16, 18.21], [0.0, 11.87, 19.0], [4.06, 11.87, 19.91], [1.27, 11.87, 19.91], [2.66, 10.17, 20.14], [2.66, 6.78, 20.14], [1.27, 8.48, 20.38], [4.06, 8.48, 20.38], [0.0, 8.48, 21.31], [0.03, 9.79, 22.08], [-0.01, 7.16, 22.07], [2.69, 10.54, 22.17], [2.68, 13.14, 22.19], [2.67, 11.83, 22.93], [1.38, 11.82, 23.83], [3.91, 11.81, 23.89], [0.04, 10.2, 24.23], [0.14, 6.73, 24.16], [4.03, 8.53, 23.89], [1.48, 8.45, 23.91], [2.76, 8.51, 24.69], [2.68, 9.78, 25.58], [2.92, 7.22, 25.57], [0.81, 5.93, 38.1], [3.48, 5.92, 37.91], [4.54, 7.28, 35.91], [1.87, 7.28, 35.84], [0.8, 5.92, 33.69], [0.27, 8.63, 33.69], [4.3, 7.44, 31.45], [1.65, 7.07, 31.51], [0.78, 5.87, 29.27], [0.11, 8.41, 29.3], [4.28, 7.28, 27.16], [1.42, 6.99, 27.13], [2.94, 8.65, 38.1], [0.28, 8.63, 37.91], [1.34, 10.0, 35.91], [4.0, 9.99, 35.84], [2.93, 8.64, 33.69], [2.4, 11.34, 33.69], [1.48, 9.86, 31.43], [4.11, 10.15, 31.5], [2.77, 8.69, 29.31], [2.53, 11.5, 29.24], [1.48, 9.87, 27.26], [4.33, 10.1, 27.15], [1.88, 0.51, 38.1], [4.55, 0.49, 37.91], [0.27, 1.86, 35.91], [2.94, 1.85, 35.84], [1.87, 0.5, 33.69], [1.33, 3.2, 33.69], [0.5, 1.72, 31.55], [3.14, 2.02, 31.51], [1.76, 0.65, 29.32], [1.7, 3.47, 29.3], [0.54, 1.69, 27.07], [3.39, 1.97, 27.56], [5.08, 11.36, 38.1], [2.42, 11.34, 37.91], [3.47, 12.71, 35.91], [0.81, 12.7, 35.84], [5.07, 11.35, 33.69], [4.53, 0.49, 33.69], [3.32, 12.81, 31.47], [0.69, 12.53, 31.55], [5.17, 11.27, 29.29], [4.47, 0.31, 29.43], [3.5, 12.9, 27.06], [0.65, 12.71, 27.17], [4.01, 3.22, 38.1], [1.35, 3.2, 37.91], [2.4, 4.57, 35.91], [5.07, 4.56, 35.84], [4.0, 3.21, 33.69], [3.46, 5.92, 33.69], [2.51, 4.58, 31.51], [5.15, 4.61, 31.55], [4.44, 3.14, 29.4], [3.45, 5.89, 29.3], [2.47, 4.46, 26.92], [4.91, 4.47, 27.17]], "largest_force_eV_per_A": 0.025}, "run_times": ["structure search with the learned potential PET-MAD and D3 (180 atoms): 491 s on 16 vCPUs (Intel Xeon).", "r²SCAN+rVV10 potentials and edges of a bulk crystal in our DFT code (12 atoms): 8 s on 16 vCPUs (AMD EPYC).", "HSE06 band edges of a bulk crystal in our DFT code (12 atoms): 18 s on 16 vCPUs (AMD EPYC).", "r²SCAN+rVV10 relaxation of a slab in our DFT code, 3 runs (60 to 180 atoms): 138 to 1,352 s each on 16 vCPUs (Intel Xeon).", "r²SCAN+rVV10 single point of a slab in our DFT code (180 atoms): 683 s on 60 vCPUs (Intel Xeon).", "r²SCAN+rVV10 single point of a slab in our DFT code, 2 runs (60 to 120 atoms): 184 to 412 s each on 16 vCPUs (Intel Xeon)."]}